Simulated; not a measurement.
{"formula": "BaHf2O5", "space_group": "C2/m", "property": "Raman spectrum", "method": {"name": "harmonic modes at Γ, from force constants, Born charges and Raman tensors by perturbation theory in r²SCAN, with Placzek's formula for a powder's areas at 532 nm and 300 K, off resonance", "program": "The DFT code, with our own scripts for the modes, their symmetries and their areas", "known_error": "In our tests on 40 insulators, half of 110 measured Raman lines were met within 1.4%, and nine in ten within 7%; the line of largest area was the one that is measured strongest in 8 of 10 crystals (whose spectra we took from memory), and no efficiency was set against a measured one."}, "notes": ["Strongest means of largest area. Widths aren't calculated, and a narrow line may stand taller.", "Only a few kinds of bond are examined in naming a mode's motion, so it may also stretch others.", "The values leave out spin–orbit coupling.", "The remaining notes are on the crystal's structure and ground state.", "The gap in r²SCAN is typically 20 to 30% too narrow, by our tests."], "caution": "Some of these results are doubtful; see the notes after them.", "values": {"lines_allowed_by_symmetry": 33, "strongest_line_cm-1": 260, "strongest_line_percent_of_area": 10, "strongest_line_efficiency_1e-9_per_cm_per_sr": 44, "total_efficiency_1e-9_per_cm_per_sr": 440, "lines": [{"frequency_cm-1": 69, "symmetry": "Ag", "area_percent_of_strongest": 27, "kinetic_energy_and_motion": "Hf 70%, Ba 21%"}, {"frequency_cm-1": 76, "symmetry": "Ag", "area_percent_of_strongest": 3, "kinetic_energy_and_motion": "Ba 82%"}, {"frequency_cm-1": 78, "symmetry": "Bg", "area_percent_of_strongest": 1, "kinetic_energy_and_motion": "Hf 60%, Ba 35%"}, {"frequency_cm-1": 88, "symmetry": "Ag", "area_percent_of_strongest": 2, "kinetic_energy_and_motion": "Ba 57%, Hf 35%"}, {"frequency_cm-1": 89, "symmetry": "Bg", "area_percent_of_strongest": 13, "kinetic_energy_and_motion": "Hf 87%"}, {"frequency_cm-1": 100, "symmetry": "Bg", "area_percent_of_strongest": 10, "kinetic_energy_and_motion": "Ba 52%, Hf 46%"}, {"frequency_cm-1": 113, "symmetry": "Ag", "area_percent_of_strongest": 3, "kinetic_energy_and_motion": "Hf 68%, Ba 17%, O 15%"}, {"frequency_cm-1": 134, "symmetry": "Bg", "area_percent_of_strongest": 41, "kinetic_energy_and_motion": "Hf 93%"}, {"frequency_cm-1": 146, "symmetry": "Ag", "area_percent_of_strongest": 5, "kinetic_energy_and_motion": "Hf 84%"}, {"frequency_cm-1": 157, "symmetry": "Ag", "area_percent_of_strongest": 20, "kinetic_energy_and_motion": "Hf 56%, O 39%"}, {"frequency_cm-1": 163, "symmetry": "Ag", "area_percent_of_strongest": 4, "kinetic_energy_and_motion": "Hf 73%, O 23%"}, {"frequency_cm-1": 193, "symmetry": "Ag", "area_percent_of_strongest": 20, "kinetic_energy_and_motion": "Hf 75%, O 25%"}, {"frequency_cm-1": 226, "symmetry": "Ag", "area_percent_of_strongest": 80, "kinetic_energy_and_motion": "O 80%, Hf 18%"}, {"frequency_cm-1": 248, "symmetry": "Ag", "area_percent_of_strongest": 17, "kinetic_energy_and_motion": "O 70%, Hf 29%"}, {"frequency_cm-1": 249, "symmetry": "Bg", "area_percent_of_strongest": 7, "kinetic_energy_and_motion": "O 95%"}, {"frequency_cm-1": 260, "symmetry": "Bg", "area_percent_of_strongest": 100, "kinetic_energy_and_motion": "O 98%"}, {"frequency_cm-1": 262, "symmetry": "Ag", "area_percent_of_strongest": 8, "kinetic_energy_and_motion": "O 74%, Hf 21%"}, {"frequency_cm-1": 293, "symmetry": "Bg", "area_percent_of_strongest": 54, "kinetic_energy_and_motion": "O 97%"}, {"frequency_cm-1": 297, "symmetry": "Ag", "area_percent_of_strongest": 43, "kinetic_energy_and_motion": "O 92%"}, {"frequency_cm-1": 299, "symmetry": "Bg", "area_percent_of_strongest": 71, "kinetic_energy_and_motion": "O 99%"}, {"frequency_cm-1": 335, "symmetry": "Ag", "area_percent_of_strongest": 14, "kinetic_energy_and_motion": "O 94%"}, {"frequency_cm-1": 343, "symmetry": "Ag", "area_percent_of_strongest": 8, "kinetic_energy_and_motion": "O 88%"}, {"frequency_cm-1": 417, "symmetry": "Ag", "area_percent_of_strongest": 20, "kinetic_energy_and_motion": "O 92%; stretches Hf–O"}, {"frequency_cm-1": 441, "symmetry": "Ag", "area_percent_of_strongest": 26, "kinetic_energy_and_motion": "O 97%; stretches Hf–O"}, {"frequency_cm-1": 449, "symmetry": "Ag", "area_percent_of_strongest": 5, "kinetic_energy_and_motion": "O 99%; stretches Hf–O"}, {"frequency_cm-1": 479, "symmetry": "Ag", "area_percent_of_strongest": 83, "kinetic_energy_and_motion": "O 98%; stretches Hf–O"}, {"frequency_cm-1": 484, "symmetry": "Bg", "area_percent_of_strongest": 19, "kinetic_energy_and_motion": "O 97%; stretches Hf–O"}, {"frequency_cm-1": 499, "symmetry": "Bg", "area_percent_of_strongest": 12, "kinetic_energy_and_motion": "O 99%; stretches Hf–O"}, {"frequency_cm-1": 587, "symmetry": "Ag", "area_percent_of_strongest": 65, "kinetic_energy_and_motion": "O 95%; stretches Hf–O"}, {"frequency_cm-1": 602, "symmetry": "Bg", "area_percent_of_strongest": 65, "kinetic_energy_and_motion": "O 99%; stretches Hf–O"}, {"frequency_cm-1": 683, "symmetry": "Ag", "area_percent_of_strongest": 35, "kinetic_energy_and_motion": "O 93%; stretches Hf–O"}, {"frequency_cm-1": 704, "symmetry": "Ag", "area_percent_of_strongest": 32, "kinetic_energy_and_motion": "O 97%; stretches Hf–O"}, {"frequency_cm-1": 781, "symmetry": "Ag", "area_percent_of_strongest": 77, "kinetic_energy_and_motion": "O 96%; stretches Hf–O"}], "optical_modes_by_where_symmetry_allows_them": {"Raman": "22Ag + 11Bg", "infrared": "12Au + 24Bu"}, "mean_electronic_permittivity": 3.96}, "structure": {"cell": {"a": 18.239, "b": 4.098, "c": 9.808, "beta": 102.3}, "sites": [["Ba", "2a", 0, 0, 0], ["Ba", "4i", 0.1484, 0, 0.4995], ["Hf", "4i", 0.2919, 0, 0.1292], ["Hf", "4i", 0.3421, 0, 0.8177], ["Hf", "4i", 0.462, 0, 0.2918], ["O", "2d", 0, 0.5, 0.5], ["O", "4i", 0.0379, 0, 0.7226], ["O", "4i", 0.1765, 0, 0.1612], ["O", "4i", 0.2371, 0, 0.8993], ["O", "4i", 0.297, 0, 0.6213], ["O", "4i", 0.3501, 0, 0.3193], ["O", "4i", 0.3872, 0, 0.0605], ["O", "4i", 0.4489, 0, 0.8077]], "relaxed_in": "r²SCAN", "starting_structure": "a guess, made by putting other elements into another crystal's structure, and relaxing or resizing it with learned potentials"}, "ground_state": {"method": "r²SCAN", "program": "dft", "energy_above_hull_meV_per_atom": 93, "magnetic_order": "none"}, "notes_on_the_results": {"notes": ["The line at 479 cm⁻¹ is 83% as strong as the strongest, so a small error could make them change places.", "In the vibration at 260 cm⁻¹, with the largest move of an atom taken as 0.1 Å, the first-order changes of length include −0.02 to +0.02 Å for Hf–O (1.93 to 2.26 Å long, and changing most at 2.05) and −0.07 to +0.07 Å for Ba–O (2.66 to 3.05 Å long, and changing most at 3.05).", "For the three strongest lines, the sites with at least 15% of the kinetic energy are: O7 (46%), O6 (29%) and O8 (20%) in the Bg line at 260 cm⁻¹; O6 (66%) and O7 (16%) in the Ag line at 479 cm⁻¹; O2 (33%) and O7 (17%) in the Ag line at 226 cm⁻¹. An element's sites are numbered in the structure's order.", "A separate calculation of its harmonic spectrum, by frozen waves, found no imaginary mode at its own wavevectors."]}, "run_times": {"this_property": ["r²SCAN DFPT Γ-point phonons, permittivity and Born charges with their ground state (24 atoms, 24 k-points, further k-points of its own for the field's response): 95 s on 16 vCPUs (AMD EPYC).", "r²SCAN DFPT Raman tensors and χ⁽²⁾ with their ground state (24 atoms, 10 k-points, 80-point k-mesh for the density and further k-points of its own for the field's response): 6.1 min on 16 vCPUs (Intel Xeon).", "Together these used 2.1 vCPU-hours."]}}